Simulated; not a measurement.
{"reaction": "CoCp(CO) + Si(OH)(NH2)3 → CoH(OSi(NH2)3)Cp(CO)", "site": "Si(OH)(NH2)3 stands for a silanol on nitride. The surface is silicon nitride.", "fragment": "CoCp(CO) is a fragment of the precursor CoCp(CO)2, and the cost of making it is left out.", "what": "Oxidative addition. It breaks H–O, and makes Co–H and Co–O.", "abbreviations": {"Cp": "cyclopentadienyl, C5H5"}, "about": "In area-selective deposition, unwanted growth often starts at a few sites or flaws of the surface that should stay bare. This is one first reaction at such a site, of a precursor, a fragment of one, an inhibitor, a co-reactant or a by-product. The second reactant is a small molecule that stands for one site of a surface, and its other groups only cap the bonds that would go on into the solid. It's free in the gas, so it lacks the solid's stiffness, crowding and neighbouring sites, and a cap that bends round and binds can set a value or a trend. Each molecule is taken as a monomer, though some dimerise, as many of Al's do. The entropies and rates are those of two free molecules, so they don't give a chance of sticking to a surface. The reaction was listed by rule, so the same pair may react faster in another way, and its molecules may never have been made. A complex may be held by a cap, and needn't be the lowest. Formulas show which atoms were joined at the start, and no multiple bonds.", "method": {"program": "PySCF 2.15.1, in Gaussian basis sets with density fitting. Elements beyond Kr have scalar-relativistic core potentials, and lighter ones no relativity.", "search": "The learned potential OrbMol-v2 searched each molecule's shapes, conformers and spins. It sought the path from random guesses with the bonds half made, and by drawing the free molecules together, and followed each saddle down on both sides. Isomers of one complex are taken to interconvert freely.", "structures": "The lowest few forms of each molecule and the lowest path's saddles were relaxed in ωB97X-D3(BJ), in def2-TZVP with def2-SVP on C and H. So were that path's intermediates, and the reactants' complex and the deepest one where the potential binds them by over 34 kJ/mol, in one whole spin. That functional also gave the harmonic vibrations (by finite differences), the dipoles, the Mayer bond orders and the Hirshfeld charges, whose free atoms are spherical, spin-restricted Hartree–Fock ones.", "energies": "Single points on those structures in def2-TZVPD, with no counterpoise correction. ωB97M-V is the main method, and each molecule has the spin that is lowest in it. Open shells are unrestricted, and so is a singlet saddle, pair's complex or molecule with a partly filled d shell, where ωB97X-D3(BJ) finds that lower. Those states were tested for stability only in that functional, from which the others start. The d⁰ molecules of Cr, Ru and Os were tested too, unless a doubt says otherwise, but are taken as open shells only where all four functionals prefer that by 8 kJ/mol or more, since exact exchange favours it. Other singlet molecules are restricted and untested. r²SCAN has no exact exchange, and usually puts barriers too low. Spin–orbit coupling is left out, but for the levels of free O, OH and halogen atoms, which are from separate first-order PBE0 runs in our DFT code.", "thermal_terms": "Ideal gases at 1 bar, of rigid rotors with unscaled harmonic vibrations, each in one conformer. The entropy of modes under about 100 cm⁻¹ is damped by Grimme's formula. All the methods share these terms.", "rates": "Transition-state theory from the free reactants over each saddle, with Eckart's tunnelling. That is in series with their meeting, as hard spheres 5 Å across, and with the products' parting, by detailed balance with such a meeting (or for a single product, with its falling apart at kT/h). They're forward rates, in the limit of high pressure, with any complex in a steady state. An error of 10 kJ/mol changes one eightfold at 300 °C. The shared entropies' error can be tenfold too, and isn't in the spread."}, "known_errors": ["Against measurements on small molecules, ωB97M-V missed three of our five marks. Its reaction enthalpies are off by 7 kJ/mol on average (8%) in 27 cases with no transition metal, which passed, and by 20 (24%) in 14 with one, which missed. Its 16 rates of abstraction are off threefold on average, which passed. Its 12 other rates are off twentyfold, and their changes between like cases by 106%, which missed. The worst are its only two of transition metals: Ti(NMe2)4 with NH3 is ten million times too slow, for no known reason, and Fe(CO)4 with H2, which changes spin, 20,000 times too fast. Its 20 activation energies are off by 7 kJ/mol (42%), which missed. In that order CCSD(T), which lacks that Ti case, is off by 6%, 16%, elevenfold, eightfold and 21%. Four more cases have no calculated rate. Nearly all the rates are of silanes and germanes, and none is of Mo, W, Ru, Rh or Ir, nor of an exchange between centres, a silylation, an addition to an oxo or a transfer of O.", "In 47 random cases with a rate, most of them small, a separate search from other random starts gave one over ten times higher in 1 (2%), by 300,000 times, and over ten times lower in 2.", "DFT refines only the potential's lowest saddle for a stage, unless that fails. ", "No site's model was checked against a measurement on a surface. So a small difference between two sites may be chance."], "molecules": {"CoCp(CO)": {"spin": "triplet", "charges_e": ["Co +0.15"], "dipole_D": 1.0, "symmetry_number": 1}, "Si(OH)(NH2)3": {"spin": "singlet", "reacting_bonds": ["H–O 0.96 Å, order 0.94"], "dipole_D": 1.44, "symmetry_number": 1}, "CoH(OSi(NH2)3)Cp(CO)": {"spin": "singlet", "reacting_bonds": ["Co–H 1.44 Å, order 0.83", "Co–O 1.87 Å, order 0.79"], "charges_e": ["Co +0.13"], "dipole_D": 3.24, "symmetry_number": 1}}, "the_parted_bond_in_the_product": "H–O 2.37 Å, order 0.00", "reaction_enthalpy_at_298_K_kJ_mol": {"ωB97M-V": 37.5, "PW6B95-D3(BJ)": 48.5, "PBE0-D3(BJ)": 51.1, "r²SCAN-D4": -8.1, "range": "59.2 kJ/mol, 163% of their mean size", "signs": "differ"}, "of_which_zero_point_kJ_mol": 1.9, "reaction_entropy_at_298_K_J_mol_K": -203.0, "ωB97M-V_reaction_free_energy_at_1_bar_kJ_mol": {"100 °C": 114.2, "200 °C": 135.9, "300 °C": 157.6, "400 °C": 179.3}, "paths": [{"whole_spin": "singlet", "tries": 336, "path": "The lowest found. A lower one may exist.", "stages": [{"saddle_between": "the reactants' complex and the product, by descents on the potential, whose saddle is like this one", "imaginary_mode_cm-1": "1173i", "enthalpy_over_the_free_reactants_at_298_K_kJ_mol": {"ωB97M-V": 97.1, "PW6B95-D3(BJ)": 101.8, "PBE0-D3(BJ)": 101.2, "r²SCAN-D4": 40.4, "range": "61.4 kJ/mol, 72% of their mean size", "signs": "agree"}, "of_which_zero_point_kJ_mol": -3.5, "entropy_at_298_K_J_mol_K": -203.6, "parting": ["H–O 1.43 Å, order 0.23"], "forming": ["Co–H 1.46 Å, order 0.64", "Co–O 1.91 Å, order 0.57"], "charge_on_the_first_reactants_atoms_e": 0.15, "structure_Å": "Co 0.00 0.00 0.00; C -1.74 -1.08 -0.19; H -1.80 -2.12 -0.50; C -1.84 0.07 -1.07; H -1.93 0.03 -2.15; C -1.73 1.22 -0.28; H -1.71 2.25 -0.64; C -1.58 0.81 1.09; H -1.42 1.48 1.93; C -1.66 -0.61 1.15; H -1.59 -1.22 2.05; C 1.03 -0.95 -1.07; O 1.63 -1.63 -1.76; N 2.44 1.82 -1.59; H 1.58 2.29 -1.82; H 3.19 2.09 -2.21; Si 2.77 1.48 0.07; N 3.95 0.25 0.00; H 3.96 -0.45 -0.73; H 4.48 -0.03 0.81; N 3.44 2.68 1.11; H 2.82 3.30 1.61; H 4.32 3.11 0.89; O 1.32 1.16 0.76; H 1.01 -0.21 1.04"}]}, {"whole_spin": "triplet", "tries": 336, "path": "The lowest found. A lower one may exist.", "stages": [{"saddle_between": "the reactants' complex and the product, by descents on the potential, whose saddle is like this one", "imaginary_mode_cm-1": "569i", "enthalpy_over_the_free_reactants_at_298_K_kJ_mol": {"ωB97M-V": 118.0, "PW6B95-D3(BJ)": 117.7, "PBE0-D3(BJ)": 116.6, "r²SCAN-D4": 80.6, "range": "37.4 kJ/mol, 35% of their mean size", "signs": "agree"}, "of_which_zero_point_kJ_mol": -9.9, "entropy_at_298_K_J_mol_K": -182.3, "parting": ["H–O 1.76 Å, order 0.08"], "forming": ["Co–H 1.45 Å, order 0.71", "Co–O 2.10 Å, order 0.50"], "other_bonds_between_the_two": ["Co–N 2.23 Å, order 0.36"], "charge_on_the_first_reactants_atoms_e": 0.18, "spin_on_them": 1.98, "structure_Å": "Co 0.00 0.00 0.00; C -2.06 -0.67 -0.52; H -2.23 -1.38 -1.33; C -1.75 -1.00 0.84; H -1.70 -2.00 1.26; C -1.66 0.23 1.58; H -1.41 0.31 2.63; C -1.85 1.29 0.68; H -1.81 2.35 0.92; C -2.08 0.75 -0.63; H -2.28 1.32 -1.54; C 0.80 -0.63 -1.60; O 1.20 -1.08 -2.55; N 3.60 0.40 -0.04; H 4.44 0.93 -0.21; H 3.77 -0.59 -0.08; Si 2.35 0.98 0.98; N 3.05 2.11 2.08; H 3.83 1.78 2.64; H 2.44 2.67 2.65; N 1.21 1.87 -0.06; H 0.66 2.61 0.37; H 1.60 2.23 -0.93; O 1.42 -0.19 1.53; H 0.56 -1.26 0.44"}], "lowest_complexes_found": [{"what": "the reactants' complex", "enthalpy_over_the_free_reactants_at_298_K_kJ_mol": {"ωB97M-V": -64.3, "PW6B95-D3(BJ)": -60.9, "PBE0-D3(BJ)": -64.3, "r²SCAN-D4": -67.3, "range": "6.4 kJ/mol, 10% of their mean size", "signs": "agree"}, "entropy_at_298_K_J_mol_K": -174.4, "parting": ["H–O 0.97 Å, order 0.90"], "forming": ["Co–H 2.61 Å, order 0.02", "Co–O 3.25 Å, order 0.00"], "other_bonds_between_the_two": ["Co–N 2.18 Å, order 0.34"], "charge_on_the_first_reactants_atoms_e": -0.15, "spin_on_them": 1.95}]}], "rates": {"whole_spin": "singlet", "°C": [100, 200, 300, 400], "log10_rate_constant_cm3_per_molecule_and_s": {"ωB97M-V": [-30.3, -27.5, -25.7, -24.3], "PW6B95-D3(BJ)": [-31.0, -28.1, -26.1, -24.7], "PBE0-D3(BJ)": [-30.9, -28.0, -26.1, -24.7], "r²SCAN-D4": [-22.4, -21.3, -20.5, -19.9], "range": [8.6, 6.8, 5.6, 4.8]}, "ωB97M-V_log10_chance_per_collision": [-20.8, -18.0, -16.2, -14.9], "ωB97M-V_limited_at_300_°C_by": "a saddle", "ωB97M-V_tunnelling_factor_at_the_highest_saddle": [2.7, 1.8, 1.5, 1.3]}, "doubts": ["Some of these results are doubtful; see the notes after them."], "notes_on_the_results": {"doubts": ["The rate is the singlet path's, which the reactants in their lowest spins can reach only by a change of spin. That crossing wasn't calculated, and can make it far slower."]}, "run_times": ["search over shapes, conformers and spins, with the learned potential OrbMol-v2, 2 runs (12 to 13 atoms): 25 to 54 s each on 4 vCPUs (AMD EPYC, Intel Xeon).", "ωB97X-D3(BJ) relaxations and vibrations, and single points in four functionals, in PySCF, 2 runs (12 to 13 atoms): 212 to 1,400 s each on 8 vCPUs (AMD EPYC).", "search over shapes, conformers and spins, with the learned potential OrbMol-v2 (25 atoms): 335 s on 16 vCPUs (AMD EPYC).", "ωB97X-D3(BJ) relaxations and vibrations, and single points in four functionals, in PySCF (25 atoms): 16,147 s on 16 vCPUs (AMD EPYC).", "search for a reaction's path, with the learned potential OrbMol-v2, 6 runs (25 atoms): 1,044 to 1,552 s each on 16 vCPUs (AMD EPYC).", "ωB97X-D3(BJ) saddle search and vibrations, and single points in four functionals, in PySCF, 2 runs (25 atoms): 2,848 to 6,179 s each on 16 vCPUs (AMD EPYC).", "ωB97X-D3(BJ) relaxation of a complex, its vibrations, and single points in four functionals, in PySCF (25 atoms): 9,514 s on 16 vCPUs (AMD EPYC)."]}